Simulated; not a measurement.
{"material": "Pm-3m KTaO₃(110) on Ima2 Sr₂In₂O₅(100)", "family": "junctions of semiconductors and insulators", "design": {"substrate": "Sr2In2O5", "film": "KTaO3", "fit": 1}, "method": "One abrupt interface between two stoichiometric slabs in vacuum, at 0 K, with the film strained to the substrate. Indices are on the axes of each space group's standard setting. Each crystal was relaxed beforehand in r²SCAN+rVV10 in VASP. The learned potential PET-MAD ranked its faces and endings, and with D3 chose the arrangement, and but for magnetic metals and some other magnets set the film's thinning and inner displacements and each slab's far face, which DFT holds as they are. r²SCAN+rVV10 in our DFT code (PAW, 480 eV, dipole correction) relaxed up to 6 Å on each side of the interface, and the same atoms of each slab alone, for up to three pairs of endings. The values are those of the pair with the highest work of separation less the cost of its two cuts, which is the potential's less what the bare slabs gain in DFT. Band edges are those of the unstrained bulk crystals in HSE06, plus any spin–orbit shift from r²SCAN in VASP, lined up by the atoms' potentials in each slab's middle, and followed to the interface along any field there.", "check_against_measurements": {"summary": "The valence offsets were compared with published measurements on 103 pairs, whatever face was measured, and the conduction offsets on 40, many of them derived from measured gaps. They were 0.91 and 0.93 eV off (root mean square). Half of the valence offsets were within 0.38 eV, but 19 missed by over 1 eV, and the worst by 3.9 eV. Sorted afterwards, those with a face that is said to be made neutral by a partly filled plane, or with a warning of a field, did no better than predicting no change, and those with a gap of over 6 eV were about 1.2 eV off. The work and the dipole are unchecked. About a fifth of the library was added after this comparison: most of its magnets, ordered alloys and semimetals, every crystal of over 24 atoms, and those with Pr, Nd or a noble gas.", "properties": {"valence offset": {"bar": "missed, with a mean error in a change of 0.92 eV, against a bar of 0.35 and 1.76 for predicting no change", "least_change_taken_as_resolved": "0.95 eV"}, "conduction offset": {"bar": "missed, with a mean error in a change of 0.70 eV, against a bar of 0.35 and 1.42 for predicting no change", "least_change_taken_as_resolved": "0.95 eV"}}}, "known_limit": "Our DFT code often warns that a k-mesh, which is shifted off Γ, lacks the crystal's symmetry. For 107 bulk crystals with that warning, the HSE06 gaps were within 0.1 eV of VASP's. Its effect on the slabs is untested.", "warnings": ["Nothing tests how far the two crystals would react in time, or whether this interface could be grown. Other faces, endings or oxygen contents can give very different values."], "caution": "Some of these results are doubtful; see the notes after them.", "substrate": {"formula": "Sr2In2O5", "space_group": "Ima2", "lattice_lengths_A": [15.853, 6.059, 5.819], "face": "(100)", "cells_in_the_ending": 1, "outer_planes_before_relaxing": "InO, O₂ at 1.8 Å, Sr₂ at 2.3 Å (the cut goes through a plane of In₂O₂, and leaves it partly filled, with InO)", "on_the_relaxed_bare_face": "each element's outermost atom lies at a depth of 0.0 Å for O, 0.5 Å for In and 1.3 Å for Sr", "hse06_gap_eV": 2.3, "r2scan_rvv10_gap_without_spin_orbit_coupling_eV": 1.4, "spin_orbit_coupling_included": true, "bare_ionisation_energy_eV": 6.01, "bare_electron_affinity_eV": 3.71}, "film": {"formula": "KTaO3", "space_group": "Pm-3m", "lattice_lengths_A": [3.982, 3.982, 3.982], "face": "(110)", "cells_in_the_ending": 1, "outer_planes_before_relaxing": "O, KTaO at 1.4 Å, O₂ at 2.8 Å (the cut goes through a plane of O₂, and leaves it partly filled, with O)", "on_the_relaxed_bare_face": "each element's outermost atom lies at a depth of 0.0 Å for O, 0.8 Å for K and 1.5 Å for Ta", "note": "The lattice lengths are the unstrained crystal's, and the bare levels the strained film's.", "hse06_gap_eV": 3.43, "r2scan_rvv10_gap_without_spin_orbit_coupling_eV": 2.63, "spin_orbit_coupling_included": true, "bare_ionisation_energy_eV": 7.74, "bare_electron_affinity_eV": 4.32}, "fit": "3 cells of KTaO₃(110) on 2 of Sr₂In₂O₅(100), with [1-10] along [001], in 70.5 Å² and 213 atoms; the film is strained by +3.3% and +1.4% in the plane and −1.6% along its normal", "values": {"valence_offset_eV": -1.67, "conduction_offset_eV": -0.54, "work_of_separation_J_per_m2": 1.35, "shortest_distance_across_A": 1.81, "interface_dipole_eV": 0.06, "alignment": "staggered (type II), with the lower conduction edge in KTaO₃ and the higher valence edge in Sr₂In₂O₅"}, "standard_errors": {}, "definitions": {"valence_offset_eV": "The film's valence edge less the substrate's.", "conduction_offset_eV": "The film's conduction edge less the substrate's.", "work_of_separation_J_per_m2": "The energy to part the interface into two relaxed slabs, with the film still strained.", "shortest_distance_across_A": "The shortest distance between an atom of the substrate and one of the film.", "interface_dipole_eV": "How far joining raises the film's levels against the substrate's, from where a common vacuum level puts them."}, "search": ["the learned potential PET-MAD, with D3's dispersion, relaxed 32 placings, and has a work of separation of 1.35 J/m² for this one", "Sr₂In₂O₅ ends, before relaxing and in one cell of its face, in InO, O₂ at 1.8 Å, Sr₂ at 2.3 Å (the cut goes through a plane of In₂O₂, and leaves it partly filled, with InO)", "KTaO₃ ends, before relaxing and in one cell of its face, in O, KTaO at 1.4 Å, O₂ at 2.8 Å (the cut goes through a plane of O₂, and leaves it partly filled, with O)"], "other_endings": [], "bonding": "shortest distance across 1.81 Å (Ta–O, the film's atom first); contacts within 1.17 times their covalent radii and 0.7 Å of both atoms' shortest: Ta–O 2.8 per nm² at 1.81–2.00 Å, O–In 7.1 per nm² at 2.17–2.42 Å, O–Sr 2.8 per nm² at 2.50–2.60 Å, K–O 2.8 per nm² at 2.69–2.81 Å", "structure": {"cell_A": [[5.819, 0.0, 0.0], [0.0, 12.118, 0.0], [0.0, 0.0, 57.6]], "symbols": "In O O O Sr Sr O O In In O O Sr Sr O O In In O O O O Sr Sr O O In In O O Sr Sr O O In In O O O O Sr Sr O O In In O O Sr Sr O O In O In O O O Sr Sr O O In In O O Sr Sr O O In In O O O O Sr Sr O O In In O O Sr Sr O O In In O O O O Sr Sr O O In In O O Sr Sr O O In O O K Ta O O O K Ta O O O K Ta O O O K Ta O O O K Ta O O O K Ta O O O K Ta O O O K Ta O O O K Ta O O O K Ta O O O K Ta O O O K Ta O O O K Ta O O O K Ta O O O K Ta O O O K Ta O O O K Ta O O O K Ta O O O K Ta O O O K Ta O O O K Ta O O", "substrate_atoms": 108, "positions_from_the_learned_potential_A": [[2.84, 5.62, 7.36], [2.9, 3.75, 7.03], [2.64, 0.56, 9.05], [5.49, 2.57, 9.24], [0.0, 0.28, 9.72], [3.04, 2.96, 9.42], [1.44, 4.58, 11.05], [4.34, 4.66, 11.06], [2.86, 0.04, 11.39], [5.77, 3.07, 11.25], [1.4, 1.53, 11.6], [4.33, 1.49, 11.68], [0.03, 5.91, 13.01], [2.94, 3.17, 13.01], [2.61, 5.58, 13.51], [5.52, 3.51, 13.51], [0.19, 2.65, 15.28], [3.1, 0.38, 15.28], [2.28, 2.32, 15.28], [5.19, 0.71, 15.28], [5.52, 3.51, 17.05], [2.61, 5.58, 17.05], [2.94, 3.17, 17.54], [0.03, 5.91, 17.54], [4.34, 1.48, 18.97], [1.43, 1.55, 18.97], [5.77, 3.03, 19.24], [2.86, 0.0, 19.24], [4.34, 4.58, 19.51], [1.43, 4.51, 19.51], [2.94, 2.89, 20.94], [0.03, 0.14, 20.94], [5.52, 2.55, 21.43], [2.61, 0.48, 21.43], [3.1, 5.68, 23.21], [0.19, 3.41, 23.21], [5.19, 5.35, 23.21], [2.28, 3.74, 23.21], [2.61, 0.48, 24.98], [5.52, 2.55, 24.98], [5.79, 0.13, 25.46], [3.12, 2.88, 25.34], [1.55, 4.34, 26.41], [4.33, 4.56, 26.74], [2.84, 0.0, 27.26], [0.13, 3.13, 27.15], [1.54, 1.55, 28.21], [4.52, 1.48, 27.36], [5.03, 6.71, 29.23], [3.6, 3.24, 28.81], [2.84, 5.44, 29.19], [5.74, 4.26, 29.08], [1.98, 1.07, 30.3], [3.26, 2.61, 31.16], [2.84, 11.68, 7.36], [2.9, 9.81, 7.03], [2.64, 6.62, 9.05], [5.49, 8.63, 9.24], [0.0, 6.33, 9.72], [3.04, 9.02, 9.42], [1.44, 10.64, 11.05], [4.34, 10.72, 11.06], [2.86, 6.1, 11.39], [5.77, 9.13, 11.25], [1.4, 7.59, 11.6], [4.33, 7.55, 11.68], [0.03, 11.97, 13.01], [2.94, 9.23, 13.01], [2.61, 11.64, 13.51], [5.52, 9.57, 13.51], [0.19, 8.71, 15.28], [3.1, 6.44, 15.28], [2.28, 8.38, 15.28], [5.19, 6.77, 15.28], [5.52, 9.57, 17.05], [2.61, 11.64, 17.05], [2.94, 9.23, 17.54], [0.03, 11.97, 17.54], [4.34, 7.54, 18.97], [1.43, 7.61, 18.97], [5.77, 9.09, 19.24], [2.86, 6.06, 19.24], [4.34, 10.64, 19.51], [1.43, 10.57, 19.51], [2.94, 8.94, 20.94], [0.03, 6.2, 20.94], [5.52, 8.61, 21.43], [2.61, 6.54, 21.43], [3.1, 11.74, 23.21], [0.19, 9.47, 23.21], [5.19, 11.41, 23.21], [2.28, 9.8, 23.21], [2.61, 6.54, 24.98], [5.52, 8.61, 24.98], [5.75, 6.16, 25.5], [2.76, 8.95, 25.54], [1.34, 10.61, 27.1], [4.29, 10.71, 26.77], [2.68, 5.96, 27.09], [5.56, 9.04, 27.14], [1.07, 7.39, 27.43], [3.86, 7.74, 27.4], [5.48, 11.57, 28.92], [2.28, 8.98, 29.15], [3.15, 11.69, 29.5], [5.6, 9.21, 29.29], [1.37, 4.73, 30.38], [3.41, 7.25, 31.23], [0.81, 6.99, 50.57], [4.97, 4.96, 49.73], [1.85, 7.0, 49.13], [2.16, 4.97, 49.18], [3.68, 6.99, 48.05], [0.59, 6.99, 47.77], [1.93, 4.94, 46.44], [4.79, 6.89, 46.5], [4.85, 4.98, 46.47], [0.48, 6.98, 45.11], [3.39, 6.98, 45.11], [4.84, 4.96, 43.72], [1.93, 6.98, 43.72], [1.93, 4.96, 43.72], [3.39, 6.98, 42.33], [0.48, 6.98, 42.33], [1.93, 4.96, 40.95], [4.84, 6.98, 40.95], [4.84, 4.96, 40.95], [0.48, 6.98, 39.56], [3.39, 6.98, 39.56], [4.84, 4.96, 38.18], [1.93, 6.98, 38.18], [1.93, 4.96, 38.18], [3.35, 6.98, 36.79], [0.46, 6.99, 36.79], [1.96, 5.05, 35.38], [4.9, 7.08, 35.32], [4.89, 4.94, 35.4], [0.44, 7.03, 33.99], [3.38, 6.95, 34.0], [4.83, 4.96, 32.52], [2.1, 7.11, 32.47], [2.09, 4.86, 32.51], [0.71, 6.64, 31.21], [0.81, 11.03, 50.57], [4.97, 9.0, 49.73], [1.85, 11.04, 49.13], [2.16, 9.01, 49.18], [3.68, 11.03, 48.05], [0.59, 11.03, 47.77], [1.93, 8.98, 46.44], [4.79, 10.93, 46.5], [4.85, 9.02, 46.47], [0.48, 11.02, 45.11], [3.39, 11.02, 45.11], [4.84, 9.0, 43.72], [1.93, 11.02, 43.72], [1.93, 9.0, 43.72], [3.39, 11.02, 42.33], [0.48, 11.02, 42.33], [1.93, 9.0, 40.95], [4.84, 11.02, 40.95], [4.84, 9.0, 40.95], [0.48, 11.02, 39.56], [3.39, 11.02, 39.56], [4.84, 9.0, 38.18], [1.93, 11.02, 38.18], [1.93, 9.0, 38.18], [3.36, 11.02, 36.74], [0.48, 11.02, 36.77], [1.95, 8.94, 35.41], [4.78, 11.07, 35.44], [4.84, 9.01, 35.41], [0.5, 10.99, 34.04], [3.52, 10.92, 33.86], [5.02, 9.06, 32.07], [1.84, 11.05, 32.8], [1.91, 9.1, 32.48], [0.89, 11.47, 31.19], [0.81, 2.95, 50.57], [4.97, 0.93, 49.73], [1.85, 2.96, 49.13], [2.16, 0.93, 49.18], [3.68, 2.95, 48.05], [0.59, 2.95, 47.77], [1.93, 0.91, 46.44], [4.79, 2.85, 46.5], [4.85, 0.94, 46.47], [0.48, 2.94, 45.11], [3.39, 2.94, 45.11], [4.84, 0.92, 43.72], [1.93, 2.94, 43.72], [1.93, 0.92, 43.72], [3.39, 2.94, 42.33], [0.48, 2.94, 42.33], [1.93, 0.92, 40.95], [4.84, 2.94, 40.95], [4.84, 0.92, 40.95], [0.48, 2.94, 39.56], [3.39, 2.94, 39.56], [4.84, 0.92, 38.18], [1.93, 2.94, 38.18], [1.93, 0.92, 38.18], [3.42, 2.93, 36.78], [0.51, 2.91, 36.8], [1.94, 0.96, 35.48], [4.88, 3.04, 35.43], [4.85, 0.86, 35.37], [0.57, 2.92, 34.05], [3.54, 2.95, 34.0], [4.9, 1.02, 32.54], [2.03, 2.9, 32.74], [2.16, 0.86, 32.86], [0.73, 2.64, 31.27]], "relaxed_positions_A": [[2.84, 5.62, 7.36], [2.9, 3.75, 7.03], [2.64, 0.56, 9.05], [5.49, 2.57, 9.24], [0.0, 0.28, 9.72], [3.04, 2.96, 9.42], [1.44, 4.58, 11.05], [4.34, 4.66, 11.06], [2.86, 0.04, 11.39], [5.77, 3.07, 11.25], [1.4, 1.53, 11.6], [4.33, 1.49, 11.68], [0.03, 5.91, 13.01], [2.94, 3.17, 13.01], [2.61, 5.58, 13.51], [5.52, 3.51, 13.51], [0.19, 2.65, 15.28], [3.1, 0.38, 15.28], [2.28, 2.32, 15.28], [5.19, 0.71, 15.28], [5.52, 3.51, 17.05], [2.61, 5.58, 17.05], [2.94, 3.17, 17.54], [0.03, 5.91, 17.54], [4.34, 1.48, 18.97], [1.43, 1.55, 18.97], [5.77, 3.03, 19.24], [2.86, 0.0, 19.24], [4.34, 4.58, 19.51], [1.43, 4.51, 19.51], [2.94, 2.89, 20.94], [0.03, 0.14, 20.94], [5.52, 2.55, 21.43], [2.61, 0.48, 21.43], [3.1, 5.68, 23.21], [0.19, 3.41, 23.21], [5.19, 5.35, 23.21], [2.28, 3.74, 23.21], [2.61, 0.48, 24.98], [5.52, 2.55, 24.98], [5.79, 0.12, 25.46], [3.13, 2.88, 25.32], [1.57, 4.33, 26.43], [4.35, 4.56, 26.75], [2.84, 0.0, 27.25], [0.14, 3.13, 27.15], [1.55, 1.54, 28.21], [4.52, 1.47, 27.37], [5.04, 6.71, 29.22], [3.6, 3.25, 28.79], [2.86, 5.45, 29.19], [5.75, 4.24, 29.1], [1.98, 1.07, 30.3], [3.25, 2.63, 31.16], [2.84, 11.68, 7.36], [2.9, 9.81, 7.03], [2.64, 6.62, 9.05], [5.49, 8.63, 9.24], [0.0, 6.33, 9.72], [3.04, 9.02, 9.42], [1.44, 10.64, 11.05], [4.34, 10.72, 11.06], [2.86, 6.1, 11.39], [5.77, 9.13, 11.25], [1.4, 7.59, 11.6], [4.33, 7.55, 11.68], [0.03, 11.97, 13.01], [2.94, 9.23, 13.01], [2.61, 11.64, 13.51], [5.52, 9.57, 13.51], [0.19, 8.71, 15.28], [3.1, 6.44, 15.28], [2.28, 8.38, 15.28], [5.19, 6.77, 15.28], [5.52, 9.57, 17.05], [2.61, 11.64, 17.05], [2.94, 9.23, 17.54], [0.03, 11.97, 17.54], [4.34, 7.54, 18.97], [1.43, 7.61, 18.97], [5.77, 9.09, 19.24], [2.86, 6.06, 19.24], [4.34, 10.64, 19.51], [1.43, 10.57, 19.51], [2.94, 8.94, 20.94], [0.03, 6.2, 20.94], [5.52, 8.61, 21.43], [2.61, 6.54, 21.43], [3.1, 11.74, 23.21], [0.19, 9.47, 23.21], [5.19, 11.41, 23.21], [2.28, 9.8, 23.21], [2.61, 6.54, 24.98], [5.52, 8.61, 24.98], [5.77, 6.16, 25.49], [2.77, 8.95, 25.52], [1.35, 10.6, 27.1], [4.3, 10.71, 26.77], [2.7, 5.97, 27.08], [5.57, 9.04, 27.13], [1.08, 7.39, 27.43], [3.86, 7.75, 27.4], [5.48, 11.57, 28.92], [2.3, 8.99, 29.12], [3.15, 11.67, 29.53], [5.61, 9.21, 29.29], [1.39, 4.75, 30.38], [3.41, 7.24, 31.24], [0.81, 6.99, 50.56], [4.97, 4.96, 49.72], [1.85, 7.0, 49.12], [2.16, 4.97, 49.16], [3.68, 6.99, 48.04], [0.59, 6.99, 47.76], [1.93, 4.94, 46.43], [4.79, 6.89, 46.49], [4.85, 4.98, 46.46], [0.48, 6.98, 45.1], [3.39, 6.98, 45.1], [4.84, 4.96, 43.71], [1.93, 6.98, 43.71], [1.93, 4.96, 43.71], [3.39, 6.98, 42.32], [0.48, 6.98, 42.32], [1.93, 4.96, 40.94], [4.84, 6.98, 40.94], [4.84, 4.96, 40.94], [0.48, 6.98, 39.55], [3.39, 6.98, 39.55], [4.84, 4.96, 38.17], [1.93, 6.98, 38.17], [1.93, 4.96, 38.17], [3.35, 6.98, 36.79], [0.46, 6.99, 36.79], [1.96, 5.05, 35.37], [4.9, 7.08, 35.32], [4.89, 4.94, 35.4], [0.44, 7.04, 33.99], [3.39, 6.94, 34.01], [4.82, 4.96, 32.52], [2.1, 7.12, 32.47], [2.08, 4.86, 32.52], [0.72, 6.64, 31.22], [0.81, 11.02, 50.56], [4.97, 9.0, 49.72], [1.85, 11.04, 49.12], [2.16, 9.01, 49.16], [3.68, 11.03, 48.04], [0.59, 11.03, 47.76], [1.93, 8.98, 46.43], [4.79, 10.93, 46.49], [4.85, 9.02, 46.46], [0.48, 11.02, 45.1], [3.39, 11.02, 45.1], [4.84, 9.0, 43.71], [1.93, 11.02, 43.71], [1.93, 9.0, 43.71], [3.39, 11.02, 42.32], [0.48, 11.02, 42.32], [1.93, 9.0, 40.94], [4.84, 11.02, 40.94], [4.84, 9.0, 40.94], [0.48, 11.02, 39.55], [3.39, 11.02, 39.55], [4.84, 9.0, 38.17], [1.93, 11.02, 38.17], [1.93, 9.0, 38.17], [3.36, 11.02, 36.74], [0.48, 11.01, 36.77], [1.95, 8.93, 35.41], [4.79, 11.06, 35.43], [4.83, 9.01, 35.42], [0.5, 10.99, 34.04], [3.54, 10.92, 33.86], [5.02, 9.07, 32.04], [1.84, 11.05, 32.8], [1.91, 9.1, 32.48], [0.88, 11.47, 31.21], [0.81, 2.95, 50.56], [4.97, 0.92, 49.72], [1.85, 2.96, 49.12], [2.16, 0.93, 49.16], [3.68, 2.95, 48.04], [0.59, 2.95, 47.76], [1.93, 0.9, 46.43], [4.79, 2.85, 46.49], [4.85, 0.94, 46.46], [0.48, 2.94, 45.1], [3.39, 2.94, 45.1], [4.84, 0.92, 43.71], [1.93, 2.94, 43.71], [1.93, 0.92, 43.71], [3.39, 2.94, 42.32], [0.48, 2.94, 42.32], [1.93, 0.92, 40.94], [4.84, 2.94, 40.94], [4.84, 0.92, 40.94], [0.48, 2.94, 39.55], [3.39, 2.94, 39.55], [4.84, 0.92, 38.17], [1.93, 2.94, 38.17], [1.93, 0.92, 38.17], [3.41, 2.93, 36.78], [0.51, 2.91, 36.8], [1.94, 0.97, 35.48], [4.88, 3.04, 35.42], [4.85, 0.87, 35.38], [0.55, 2.91, 34.06], [3.54, 2.95, 34.0], [4.89, 1.01, 32.55], [2.02, 2.9, 32.72], [2.18, 0.86, 32.87], [0.72, 2.61, 31.29]], "largest_force_eV_per_A": 0.054}, "notes_on_the_results": {"warnings": ["Alone, the slab of Sr₂In₂O₅ has states deep in its gap, as a face that isn't fully reconstructed does. Its bare levels, the dipole and the work may therefore be far from a real surface's, and so may the line-up where the crystals hardly bond.", "KTaO₃'s bare levels, and so the dipole, are those of its partly filled plane, and may be far from a real surface's. So may the line-up, where the crystals hardly bond.", "The joined cell has rearranged, moving an atom of In in Sr₂In₂O₅ by 2.5 Å, and another search could end elsewhere.", "The crystals have begun to react or mix, and the values include that. These atoms have lost at least half of their shortest bonds to their own crystal, and are bonded to the other: 1 O of Sr₂In₂O₅ (from In to Ta).", "Alone, the slab of Sr₂In₂O₅ has rearranged, moving an atom of O by 3.1 Å. Its bare levels are that slab's, and the work is measured against it."]}, "run_times": ["structure search with the learned potential PET-MAD and D3 (213 atoms): 865 s on 16 vCPUs (AMD EPYC).", "r²SCAN+rVV10 potentials and edges of a bulk crystal in our DFT code, 2 runs (5 to 18 atoms): 4 to 13 s each on 16 vCPUs (AMD EPYC).", "HSE06 band edges of a bulk crystal in our DFT code (18 atoms): 15 s on 60 vCPUs (AMD EPYC).", "HSE06 band edges of a bulk crystal in our DFT code (5 atoms): 6 s on 16 vCPUs (AMD EPYC).", "r²SCAN+rVV10 relaxation of a slab in our DFT code, 3 runs (105 to 213 atoms): 115 to 883 s each on 16 vCPUs (AMD EPYC, Intel Xeon).", "r²SCAN+rVV10 single point of a slab in our DFT code, 3 runs (105 to 213 atoms): 78 to 223 s each on 16 vCPUs (AMD EPYC, Intel Xeon)."]}